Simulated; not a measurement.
{"formula": "Ba2PoF2", "space_group": "I4/mmm", "property": "band gap", "method": {"name": "HSE06, without phonons or spin–orbit coupling, but for the values that name the coupling", "program": "dft", "known_error": "We have no test against measurement on compounds of Po or At, and in our tests on 56 of Tl, Pb or Bi, HSE06 without spin–orbit coupling missed the measured gap by 0.5 eV on average, and was usually too wide."}, "notes": ["HSE06's band edges were sought on its k-mesh, at points where the ground state's bands lie at or near their edges, and where its own levels pointed to a narrower gap. So a place that symmetry doesn't fix is usually taken from those bands, and is only rough.", "The change that spin–orbit coupling makes to the gap is from HSE06 made self-consistent with it.", "In our tests on 16 gaps under 4 eV, HSE06 with the coupling was 0.2 eV narrower than measured on average, and it can be 1 eV narrower in an ionic crystal.", "Coordinates of k are in the reciprocal axes of the conventional cell.", "The remaining notes are on the crystal's structure and ground state.", "Nearly all the compounds of Po from which the hull is built are copies of like elements' compounds, so a missing competing phase is likelier than usual."], "values": {"band_gap_eV": 2.83, "gap_type": "indirect", "valence_top_at": "near k = (0.4, 0, 0)", "conduction_bottom_at": "zone-boundary point k = (0, 0, 1)", "least_direct_gap_eV": 2.89, "least_direct_gap_at": "zone-boundary point k = (0, 0, 1)", "band_gap_with_spin_orbit_eV": 2.14, "gap_type_with_spin_orbit": "indirect, but nearly direct", "least_direct_gap_with_spin_orbit_eV": 2.16}, "structure": {"cell": {"a": 4.429, "c": 13.908}, "sites": [["Ba", "4e", 0, 0, 0.3539], ["Po", "2a", 0, 0, 0], ["F", "4d", 0, 0.5, 0.25]], "relaxed_in": "r²SCAN+rVV10", "starting_structure": "a guess, made by putting other elements into another crystal's structure, with its cell estimated from like compounds, by learned potentials and a fit to DFT's volumes"}, "ground_state": {"method": "r²SCAN+rVV10", "program": "dft", "energy_above_hull_meV_per_atom": 0, "band_gap_eV": 2.4, "band_gap_with_spin_orbit_eV": 1.76, "magnetic_order": "none"}, "run_times": {"this_property": ["HSE06 single point with band energies, 2 runs (5 atoms): 10 s (32 k-points, bands at 1 k-point) and 20 s (75 k-points, bands at 3 k-points) on 16 vCPUs (Intel Xeon).", "HSE06+SOC single point with band energies (5 atoms, 32 k-points, bands at 1 k-point): 2.4 min on 16 vCPUs (Intel Xeon).", "Together these used 46 vCPU-minutes."]}}